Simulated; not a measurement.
{"material": "Pnma GeS(001) on Fd-3m Ca₂Ta₂O₇(110)", "family": "junctions of semiconductors and insulators", "design": {"substrate": "Ca2Ta2O7", "film": "GeS", "fit": 1}, "method": "One abrupt interface between two stoichiometric slabs in vacuum, at 0 K, with the film strained to the substrate. Each crystal was relaxed beforehand in r²SCAN+rVV10 in VASP. The learned potential PET-MAD ranked its faces and endings, and with D3 chose the arrangement, and but for a ferromagnet set the film's thinning and inner displacements and each slab's far face, which DFT holds as they are. r²SCAN+rVV10 in our DFT code (PAW, 480 eV, dipole correction) relaxed up to 6 Å on each side of the interface, and the same atoms of each slab alone, for up to three pairs of endings. The values are those of the pair with the highest work of separation less what its two cuts cost in the potential. Band edges are those of the unstrained bulk crystals in HSE06, plus any spin–orbit shift from r²SCAN in VASP, lined up by the atoms' potentials in each slab's middle, and followed to the interface along any field there.", "check_against_measurements": {"summary": "The valence offsets were compared with published measurements on 103 pairs, whatever face was measured, and the conduction offsets on 40, many of them derived from measured gaps. They were 0.91 and 0.93 eV off (root mean square). Half of the valence offsets were within 0.38 eV, but 19 missed by over 1 eV, and the worst by 3.9 eV. Sorted afterwards, those with a face that is said to be made neutral by a partly filled plane, or with a warning of a field, did no better than predicting no change, and those with a gap of over 6 eV were about 1.2 eV off. The work and the dipole are unchecked. About a fifth of the library was added after this comparison: most of its magnets, ordered alloys and semimetals, every crystal of over 24 atoms, and those with Pr, Nd or a noble gas.", "properties": {"valence offset": {"bar": "missed, with a mean error in a change of 0.92 eV, against a bar of 0.35 and 1.76 for predicting no change", "least_change_taken_as_resolved": "0.95 eV"}, "conduction offset": {"bar": "missed, with a mean error in a change of 0.70 eV, against a bar of 0.35 and 1.42 for predicting no change", "least_change_taken_as_resolved": "0.95 eV"}}}, "known_limit": "An outer plane is only partly filled on Ca₂Ta₂O₇(110) (which keeps O₂ of a plane of O₄). Such a face's bare levels may be far from a real surface's, and so may the line-up where the crystals hardly bond. The comparison with measurements didn't count these among its partly filled polar planes. Our DFT code often warns that a k-mesh, which is shifted off Γ, lacks the crystal's symmetry. For 107 bulk crystals with that warning, the HSE06 gaps were within 0.1 eV of VASP's. Its effect on the slabs is untested.", "warnings": ["Nothing tests whether the two crystals would react, or whether this interface could be grown. Other faces, endings or oxygen contents can give very different values."], "caution": "Some of these results are doubtful; see the notes after them.", "substrate": {"formula": "Ca2Ta2O7", "space_group": "Fd-3m", "lattice_lengths_A": [10.412, 10.412, 10.412], "face": "(110)", "cells_in_the_ending": 1, "outer_planes_before_relaxing": "O₂, CaTa at 0.4 Å, O₂ at 0.8 Å, Ca₂Ta₂O₆ at 2.3 Å", "hse06_gap_eV": 3.71, "spin_orbit_coupling_included": true, "bare_ionisation_energy_eV": 6.14, "bare_electron_affinity_eV": 2.43}, "film": {"formula": "GeS", "space_group": "Pnma", "lattice_lengths_A": [10.519, 3.602, 4.409], "face": "(001)", "cells_in_the_ending": 1, "outer_planes_before_relaxing": "Ge, S₂ at 1.6 Å, Ge at 2.2 Å", "hse06_gap_eV": 1.69, "spin_orbit_coupling_included": true, "bare_ionisation_energy_eV": 5.12, "bare_electron_affinity_eV": 3.43}, "fit": "2 cells of GeS(001) on 1 of Ca₂Ta₂O₇(110), with [010] along [1-10], in 76.7 Å² and 190 atoms; the film is strained by +2.2% and −1.0% in the plane and −1.4% along its normal", "values": {"valence_offset_eV": 1.6, "conduction_offset_eV": -0.42, "work_of_separation_J_per_m2": 0.78, "shortest_distance_across_A": 1.8, "interface_dipole_eV": 0.58, "alignment": "straddling (type I), with the lower conduction edge in GeS and the higher valence edge in GeS"}, "standard_errors": {}, "definitions": {"valence_offset_eV": "The film's valence edge less the substrate's.", "conduction_offset_eV": "The film's conduction edge less the substrate's.", "work_of_separation_J_per_m2": "The energy to part the interface into two relaxed slabs, with the film still strained.", "shortest_distance_across_A": "The shortest distance between an atom of the substrate and one of the film.", "interface_dipole_eV": "How far joining raises the film's levels against the substrate's, from where a common vacuum level puts them."}, "search": ["the learned potential PET-MAD, with D3's dispersion, relaxed 32 placings, and has a work of separation of 0.76 J/m² for this one", "Ca₂Ta₂O₇ ends, before relaxing and in one cell of its face, in O₂, CaTa at 0.4 Å, O₂ at 0.8 Å, Ca₂Ta₂O₆ at 2.3 Å", "GeS ends, before relaxing and in one cell of its face, in Ge, S₂ at 1.6 Å, Ge at 2.2 Å"], "other_endings": [], "bonding": "shortest distance across 1.80 Å (Ge–O, the film's atom first); contacts within 1.17 times their covalent radii and 0.7 Å of both atoms' shortest: Ge–O 1.3 per nm² at 1.80 Å, Ge–Ta 2.6 per nm² at 2.82–2.91 Å, Ge–Ca 1.3 per nm² at 2.93 Å, S–Ca 1.3 per nm² at 3.05 Å", "structure": {"cell_A": [[7.362, 0.0, 0.0], [0.0, 10.412, 0.0], [0.0, 0.0, 56.0]], "symbols": "O O Ca Ta O O Ca Ca Ta Ta O O O O O O O O O O Ca Ca Ta Ta O O O O Ca Ca Ta Ta O O O O O O O O O O Ca Ca Ta Ta O O O O Ca Ca Ta Ta O O O O O O O O O O Ca Ca Ta Ta O O O O Ca Ca Ta Ta O O O O O O O O O O Ca Ca Ta Ta O O O O Ca Ca Ta Ta O O O O O O O O Ca Ta O O Ge S S Ge Ge S S Ge Ge S S Ge Ge S S Ge Ge S S Ge Ge S S Ge Ge S S Ge Ge S S Ge Ge S S Ge Ge S S Ge Ge S S Ge Ge S S Ge Ge S S Ge Ge S S Ge Ge S S Ge Ge S S Ge Ge S S Ge Ge S S Ge Ge S S Ge Ge S S Ge", "substrate_atoms": 110, "positions_from_the_learned_potential_A": [[5.86, 2.85, 7.38], [1.5, 2.85, 7.38], [3.67, 3.96, 7.88], [7.36, 3.8, 7.87], [1.37, 5.4, 8.13], [6.0, 5.41, 8.13], [1.88, 1.3, 9.5], [5.48, 1.3, 9.5], [1.76, 6.42, 9.69], [5.6, 6.42, 9.69], [3.68, 2.78, 9.64], [7.36, 0.31, 9.83], [0.0, 7.27, 9.6], [3.68, 6.17, 9.29], [7.36, 3.28, 9.67], [3.68, 10.11, 9.63], [1.47, 5.22, 11.07], [2.26, 7.92, 10.84], [5.11, 7.92, 10.84], [5.89, 5.22, 11.07], [0.0, 9.18, 11.38], [3.68, 3.78, 11.6], [7.36, 3.82, 11.55], [3.68, 9.24, 11.25], [5.91, 2.67, 11.89], [5.1, 0.05, 11.91], [2.25, 0.04, 11.91], [1.45, 2.67, 11.89], [5.52, 6.51, 13.31], [1.84, 6.51, 13.31], [5.52, 1.3, 13.31], [1.84, 1.3, 13.31], [0.0, 7.81, 13.31], [3.68, 5.21, 13.31], [3.68, 2.01, 13.31], [0.0, 0.59, 13.31], [3.68, 8.4, 13.31], [0.0, 4.61, 13.31], [5.1, 0.0, 14.73], [5.94, 2.6, 14.73], [1.42, 2.6, 14.73], [2.26, 0.0, 14.73], [3.68, 3.9, 15.15], [0.0, 9.11, 15.15], [3.68, 9.11, 15.15], [0.0, 3.9, 15.15], [2.26, 7.81, 15.57], [1.42, 5.21, 15.57], [5.94, 5.21, 15.57], [5.1, 7.81, 15.57], [1.84, 1.3, 16.99], [5.52, 1.3, 16.99], [1.84, 6.51, 16.99], [5.52, 6.51, 16.99], [3.68, 2.6, 16.99], [0.0, 0.0, 16.99], [0.0, 7.21, 16.99], [3.68, 5.8, 16.99], [0.0, 3.2, 16.99], [3.68, 9.82, 16.99], [1.42, 5.21, 18.41], [2.26, 7.81, 18.41], [5.1, 7.81, 18.41], [5.94, 5.21, 18.41], [0.0, 9.11, 18.83], [3.68, 3.9, 18.83], [0.0, 3.9, 18.83], [3.68, 9.11, 18.83], [5.94, 2.6, 19.25], [5.1, 0.0, 19.25], [2.26, 0.0, 19.25], [1.42, 2.6, 19.25], [5.48, 6.6, 20.62], [1.89, 6.61, 20.62], [5.52, 1.27, 20.63], [1.86, 1.25, 20.65], [0.0, 7.85, 20.69], [3.68, 5.25, 20.63], [3.68, 2.02, 20.66], [7.36, 0.61, 20.66], [3.68, 8.5, 20.69], [7.34, 4.69, 20.65], [5.14, 0.08, 22.12], [5.91, 2.66, 22.05], [1.4, 2.67, 21.98], [2.18, 0.07, 22.18], [3.63, 3.84, 22.33], [7.36, 9.06, 22.52], [3.7, 9.22, 22.72], [0.01, 3.87, 22.41], [2.31, 7.89, 23.0], [1.48, 5.22, 22.87], [5.9, 5.24, 22.9], [5.13, 7.93, 23.0], [1.87, 1.18, 24.59], [5.4, 1.48, 24.29], [1.81, 6.43, 24.29], [5.61, 6.45, 24.29], [3.52, 2.62, 24.21], [7.04, 10.19, 24.73], [0.06, 7.26, 24.19], [3.72, 6.06, 24.53], [7.35, 3.19, 24.24], [3.75, 10.03, 24.39], [1.44, 5.22, 25.68], [6.08, 5.4, 25.75], [3.51, 3.77, 26.02], [7.31, 3.72, 26.11], [5.73, 2.82, 26.33], [1.41, 2.64, 26.45], [5.7, 3.42, 48.62], [3.86, 2.42, 47.37], [5.7, 5.47, 47.34], [3.86, 10.4, 46.87], [3.86, 5.14, 45.77], [5.71, 0.28, 45.31], [3.86, 7.49, 45.17], [5.7, 2.64, 44.59], [5.7, 7.79, 43.6], [3.86, 2.29, 43.03], [5.7, 5.45, 42.91], [3.86, 10.36, 42.37], [3.86, 5.15, 41.33], [5.7, 0.24, 40.79], [3.86, 7.51, 40.73], [5.7, 2.61, 40.2], [5.69, 7.81, 39.15], [3.86, 2.31, 38.63], [5.7, 5.45, 38.56], [3.86, 10.36, 38.02], [3.86, 5.15, 36.98], [5.7, 0.24, 36.44], [3.86, 7.51, 36.38], [5.7, 2.61, 35.85], [5.69, 7.81, 34.8], [3.86, 2.31, 34.28], [5.7, 5.45, 34.22], [3.86, 10.36, 33.68], [3.86, 5.15, 32.64], [5.7, 0.22, 32.08], [3.86, 7.52, 32.04], [5.69, 2.53, 31.26], [5.7, 7.93, 30.52], [3.85, 2.17, 29.7], [5.72, 5.51, 29.92], [3.93, 10.12, 29.12], [3.84, 5.32, 28.47], [5.73, 0.16, 27.58], [3.95, 7.53, 27.85], [6.08, 9.06, 25.73], [2.02, 3.42, 48.62], [0.18, 2.42, 47.37], [2.02, 5.47, 47.34], [0.18, 10.4, 46.87], [0.18, 5.14, 45.77], [2.03, 0.28, 45.31], [0.18, 7.49, 45.17], [2.02, 2.64, 44.59], [2.02, 7.79, 43.6], [0.18, 2.29, 43.03], [2.02, 5.45, 42.91], [0.18, 10.36, 42.37], [0.18, 5.15, 41.33], [2.02, 0.24, 40.79], [0.18, 7.51, 40.73], [2.02, 2.61, 40.2], [2.01, 7.81, 39.15], [0.18, 2.31, 38.63], [2.02, 5.45, 38.56], [0.18, 10.36, 38.02], [0.18, 5.15, 36.98], [2.02, 0.24, 36.44], [0.18, 7.51, 36.38], [2.02, 2.61, 35.85], [2.01, 7.81, 34.8], [0.18, 2.31, 34.28], [2.02, 5.45, 34.22], [0.18, 10.36, 33.68], [0.18, 5.15, 32.64], [2.02, 0.22, 32.1], [0.17, 7.54, 32.06], [2.04, 2.53, 31.29], [2.0, 7.9, 30.47], [0.21, 2.22, 29.72], [1.96, 5.48, 29.95], [0.21, 10.24, 29.11], [0.16, 5.37, 28.39], [2.11, 10.32, 27.45], [0.2, 7.58, 27.8], [2.13, 8.13, 26.6]], "relaxed_positions_A": [[5.86, 2.85, 7.38], [1.5, 2.85, 7.38], [3.67, 3.96, 7.88], [7.36, 3.8, 7.87], [1.37, 5.4, 8.13], [6.0, 5.41, 8.13], [1.88, 1.3, 9.5], [5.48, 1.3, 9.5], [1.76, 6.42, 9.69], [5.6, 6.42, 9.69], [3.68, 2.78, 9.64], [7.36, 0.31, 9.83], [0.0, 7.27, 9.6], [3.68, 6.17, 9.29], [7.36, 3.28, 9.67], [3.68, 10.11, 9.63], [1.47, 5.22, 11.07], [2.26, 7.92, 10.84], [5.11, 7.92, 10.84], [5.89, 5.22, 11.07], [0.0, 9.18, 11.38], [3.68, 3.78, 11.6], [7.36, 3.82, 11.55], [3.68, 9.24, 11.25], [5.91, 2.67, 11.89], [5.1, 0.05, 11.91], [2.25, 0.04, 11.91], [1.45, 2.67, 11.89], [5.52, 6.51, 13.31], [1.84, 6.51, 13.31], [5.52, 1.3, 13.31], [1.84, 1.3, 13.31], [0.0, 7.81, 13.31], [3.68, 5.21, 13.31], [3.68, 2.01, 13.31], [0.0, 0.59, 13.31], [3.68, 8.4, 13.31], [0.0, 4.61, 13.31], [5.1, 0.0, 14.73], [5.94, 2.6, 14.73], [1.42, 2.6, 14.73], [2.26, 0.0, 14.73], [3.68, 3.9, 15.15], [0.0, 9.11, 15.15], [3.68, 9.11, 15.15], [0.0, 3.9, 15.15], [2.26, 7.81, 15.57], [1.42, 5.21, 15.57], [5.94, 5.21, 15.57], [5.1, 7.81, 15.57], [1.84, 1.3, 16.99], [5.52, 1.3, 16.99], [1.84, 6.51, 16.99], [5.52, 6.51, 16.99], [3.68, 2.6, 16.99], [0.0, 0.0, 16.99], [0.0, 7.21, 16.99], [3.68, 5.8, 16.99], [0.0, 3.2, 16.99], [3.68, 9.82, 16.99], [1.42, 5.21, 18.41], [2.26, 7.81, 18.41], [5.1, 7.81, 18.41], [5.94, 5.21, 18.41], [0.0, 9.11, 18.83], [3.68, 3.9, 18.83], [0.0, 3.9, 18.83], [3.68, 9.11, 18.83], [5.94, 2.6, 19.25], [5.1, 0.0, 19.25], [2.26, 0.0, 19.25], [1.42, 2.6, 19.25], [5.48, 6.6, 20.64], [1.9, 6.62, 20.64], [5.51, 1.27, 20.64], [1.85, 1.25, 20.66], [0.0, 7.85, 20.69], [3.68, 5.25, 20.63], [3.68, 2.01, 20.66], [7.36, 0.6, 20.66], [3.68, 8.5, 20.68], [7.33, 4.67, 20.64], [5.15, 0.06, 22.11], [5.91, 2.65, 22.06], [1.4, 2.66, 21.98], [2.19, 0.06, 22.17], [3.61, 3.85, 22.34], [7.37, 9.07, 22.51], [3.7, 9.22, 22.73], [0.01, 3.88, 22.42], [2.3, 7.89, 23.01], [1.48, 5.21, 22.85], [5.91, 5.23, 22.89], [5.13, 7.91, 23.0], [1.87, 1.18, 24.65], [5.41, 1.5, 24.3], [1.8, 6.44, 24.28], [5.6, 6.44, 24.29], [3.52, 2.62, 24.22], [7.03, 10.18, 24.71], [0.05, 7.24, 24.17], [3.72, 6.0, 24.5], [7.36, 3.19, 24.24], [3.77, 10.03, 24.4], [1.43, 5.23, 25.68], [6.09, 5.41, 25.75], [3.5, 3.82, 26.0], [7.31, 3.74, 26.12], [5.72, 2.86, 26.34], [1.41, 2.68, 26.48], [5.7, 3.41, 48.61], [3.86, 2.41, 47.36], [5.7, 5.46, 47.33], [3.86, 10.39, 46.86], [3.86, 5.14, 45.76], [5.71, 0.27, 45.3], [3.86, 7.48, 45.16], [5.7, 2.64, 44.58], [5.7, 7.79, 43.59], [3.86, 2.28, 43.02], [5.7, 5.44, 42.9], [3.86, 10.35, 42.36], [3.86, 5.14, 41.32], [5.7, 0.24, 40.78], [3.86, 7.51, 40.72], [5.7, 2.6, 40.19], [5.69, 7.81, 39.14], [3.86, 2.3, 38.62], [5.7, 5.44, 38.55], [3.86, 10.35, 38.01], [3.86, 5.14, 36.97], [5.7, 0.24, 36.43], [3.86, 7.51, 36.37], [5.7, 2.6, 35.85], [5.69, 7.81, 34.79], [3.86, 2.3, 34.27], [5.7, 5.44, 34.21], [3.86, 10.35, 33.67], [3.86, 5.14, 32.63], [5.7, 0.21, 32.07], [3.85, 7.52, 32.05], [5.69, 2.5, 31.25], [5.7, 7.93, 30.54], [3.85, 2.15, 29.68], [5.71, 5.48, 29.96], [3.93, 10.12, 29.09], [3.85, 5.32, 28.49], [5.73, 0.19, 27.53], [3.96, 7.54, 27.91], [6.06, 9.07, 25.73], [2.02, 3.41, 48.61], [0.18, 2.41, 47.36], [2.02, 5.46, 47.33], [0.18, 10.39, 46.86], [0.18, 5.14, 45.76], [2.02, 0.27, 45.3], [0.18, 7.48, 45.16], [2.02, 2.64, 44.58], [2.02, 7.79, 43.59], [0.18, 2.28, 43.02], [2.02, 5.44, 42.9], [0.18, 10.35, 42.36], [0.18, 5.14, 41.32], [2.02, 0.24, 40.78], [0.17, 7.51, 40.72], [2.02, 2.6, 40.19], [2.01, 7.81, 39.14], [0.17, 2.3, 38.62], [2.02, 5.44, 38.55], [0.18, 10.35, 38.01], [0.18, 5.14, 36.97], [2.02, 0.24, 36.43], [0.17, 7.51, 36.37], [2.02, 2.6, 35.85], [2.01, 7.81, 34.79], [0.17, 2.3, 34.27], [2.02, 5.44, 34.21], [0.18, 10.35, 33.67], [0.18, 5.14, 32.63], [2.02, 0.21, 32.08], [0.17, 7.54, 32.08], [2.04, 2.51, 31.29], [1.99, 7.89, 30.49], [0.2, 2.2, 29.7], [1.95, 5.44, 29.98], [0.21, 10.24, 29.09], [0.16, 5.36, 28.42], [2.09, 10.32, 27.41], [0.18, 7.59, 27.85], [2.12, 8.08, 26.66]], "largest_force_eV_per_A": 0.031}, "notes_on_the_results": {"warnings": ["The interface has rearranged, moving an atom of Ge in GeS by 1.4 Å. The work includes that, and another search could end elsewhere."]}, "run_times": ["structure search with the learned potential PET-MAD and D3 (190 atoms): 719 s on 16 vCPUs (AMD EPYC).", "r²SCAN+rVV10 potentials and edges of a bulk crystal in our DFT code, 2 runs (8 to 22 atoms): 6 to 8 s each on 16 vCPUs (AMD EPYC, Intel Xeon).", "HSE06 band edges of a bulk crystal in our DFT code (22 atoms): 15 s on 60 vCPUs (Intel Xeon).", "HSE06 band edges of a bulk crystal in our DFT code (8 atoms): 6 s on 16 vCPUs (AMD EPYC).", "r²SCAN+rVV10 relaxation of a slab in our DFT code, 3 runs (80 to 190 atoms): 64 to 527 s each on 16 vCPUs (AMD EPYC).", "r²SCAN+rVV10 single point of a slab in our DFT code, 3 runs (80 to 190 atoms): 42 to 506 s each on 16 vCPUs (AMD EPYC, Intel Xeon)."]}